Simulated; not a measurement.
{"formula": "KHf2Te4", "space_group": "C2/m", "property": "orbital make-up of the electronic states", "method": {"name": "r²SCAN+rVV10, with Löwdin's projections of the states", "program": "our DFT code", "known_error": "In our tests on 61 crystals, our DFT code and VASP agreed within 0.05 eV on a centre and 1 point on a share nine times in ten, but another choice of orbitals often changes a share by 10 to 60% of itself, and typically moves a centre by 0.1 eV, or by 0.3 for an early metal's d and 0.7 for a metal's p."}, "notes": ["Our DFT code projects the states on free atoms' orbitals, made orthogonal by Löwdin's method, and our own script averages over energy, so counts and shares are approximate.", "A shell's centre is the mean energy of the middle 80% of its filled states, over all its element's atoms, and its marks are the means around their 10% and 90% points. Its count includes its share of the bonds, so a formally empty shell has one too.", "Energies are from the Fermi level, and states are counted down to −17 eV. A shell may have gaps between its marks, so its centre is a mean and needn't be a level. Weight in a distant band can pull a mark far out, and the centre too.", "Densities of states are of both spins, and are converged to about 5%, except beside narrow peaks and in dips. Those at the Fermi level are averaged over about 0.1 eV, so beside a steep edge they take in its tail.", "The empty d shell of K isn't projected on, though those of Ca, Sr and Ba are. So the other atoms' figures take in part of that weight, and can read up to about a fifth higher than they would beside one of those three.", "The rest of the states lies in shells that aren't named, such as most elements' outer s, or in no orbital, as between the atoms. Most metals' empty p shells aren't projected on, so their neighbours' counts and shares take in part of that weight.", "These states are calculated without spin–orbit coupling, which would split Hf 5d and Te 5p."], "values": {"filled_shells": {"K 3p": {"electrons_per_atom": 6.0, "centre_eV": -15.44, "lower_mark_eV": -15.5, "upper_mark_eV": -15.4}, "Hf 5d": {"electrons_per_atom": 2.9, "centre_eV": null, "lower_mark_eV": null, "upper_mark_eV": -0.6}, "Te 5s": {"electrons_per_atom": 1.8, "centre_eV": -11.83, "lower_mark_eV": -12.5, "upper_mark_eV": -9.7}, "Te 5p": {"electrons_per_atom": 4.5, "centre_eV": -3.43, "lower_mark_eV": -5.1, "upper_mark_eV": -2.0}}, "states_at_the_fermi_level_per_eV_per_atom": 0.37, "mean_states_per_eV_per_atom_in_ranges_from_the_fermi_level": {"−1.5 to 0 eV": 0.15, "−0.3 to 0 eV": 0.35, "0 to 0.3 eV": 0.47, "0 to 1.5 eV": 0.54}, "shares_at_the_fermi_level_percent": {"Hf 5d": 77, "Te 5p": 15, "Te 5s": 1, "the rest": 7}, "states_at_the_fermi_level_per_eV_per_atom_of_its_element": {"Hf 5d": 0.98, "Te 5s": 0.004, "Te 5p": 0.098}}, "structure": {"cell": {"a": 18.355, "b": 4.039, "c": 6.909, "beta": 110.85}, "sites": [["K", "2a", 0, 0, 0], ["Hf", "4i", 0.2501, 0, 0.259], ["Te", "4i", 0.1468, 0, 0.4903], ["Te", "4i", 0.3489, 0, 0.0119]], "relaxed_in": "r²SCAN+rVV10", "starting_structure": "a guess, made by putting other elements into another crystal's structure, and relaxing or resizing it with learned potentials"}, "ground_state": {"method": "r²SCAN+rVV10", "program": "our DFT code", "energy_above_hull_meV_per_atom": 0, "magnetic_order": "none"}, "notes_on_the_results": {"notes": ["Part of Hf 5d lies far down, among the s bands, which pull its lower mark down to −9.0 eV, and can pull its centre too, which comes out at −3.47 eV, so neither is given as a value.", "Within 1.5 eV of the Fermi level the density of states, per eV and atom and averaged over about 0.1 eV, is highest (0.63) at +0.45 eV. Within 1.5 eV of the Fermi level it is lowest (0.012) at −0.60 eV."]}, "run_times": {"this_property": ["Our DFT code, r²SCAN+rVV10 single point with density of states (7 atoms, 486 k-points, 2,890-point k-mesh for the density of states): 1.9 min on 16 vCPUs (Intel Xeon)."]}}